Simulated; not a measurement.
{"subject": "a clean grain boundary", "material": "HfN (rock salt)", "boundary": "Σ19 (331)[1-10] symmetric tilt boundary", "method": "Plane-wave PAW DFT in our DFT code, at 0 K, without vibrations or spin–orbit coupling. The cell is a periodic bicrystal of 48 atoms, with two equivalent boundaries about 13 Å apart. r²SCAN relaxed its atoms (to 0.01 eV/Å, from a shaken start in place of the program's test for saddles) and its third vector, with the other two held at r²SCAN's bulk lattice. The boundary's energy is the bicrystal's excess over the perfect crystal, on the same k-points in the plane. The work of separation is the energy to part one boundary into two faces in 2 times its repeat, so it has no plastic work and no larger reconstruction. The faces are as the cut leaves them, and may keep part of the boundary. They may also be rough, or rebuild within that repeat as they relax. r²SCAN relaxed the faces on a coarser mesh, and their energy is on one as fine as the bicrystal's. Wherever its k-points in the plane aren't the bicrystal's, the work counts from a further single point of the bicrystal on them. The values in PBEsol and RPBE are single points on r²SCAN's structures, scaled evenly to each method's own bulk volume. The bicrystal's mesh has 150 k-points, a Gaussian smearing of 0.15 eV is extrapolated to none, and the smooth cutoff's middle is 510 eV in r²SCAN, 480 eV in PBEsol and 480 eV in RPBE. The search for lower electronic states was on for these energies.", "search": "Potentials only proposed the structures. 1,066 trials, many with annealing, varied the grains' slide and the boundary's number of atoms, in repeats of up to 2 coincidence cells, at the crystal's own composition. Most ran on the learned potential NEP89, and the learned potential PET-MAD ranked the best. The first two searches, which were independent, ended on the same energy. r²SCAN relaxed 6 candidates, and this is the lowest that ended soundly, or the simplest within 0.003 J/m² plus 0.7% of it. The cut is the weaker in r²SCAN of the two weakest that the potential found in 454 trials, in the boundary's own repeat and a larger one. It tried flat and wavy cuts, and others from annealing which side each atom goes to, on a fitted count of broken bonds.", "lab_check": "Our energies of conducting compounds' boundaries have no lab check, as we found no usable measurement.", "our_tests": "These are of samples from all our crystals. Of 62 boundaries searched again, about three times as long and from other seeds, 4 fell by 3 to 5% in energy and no other by over 1%. In 30, grains 1.7 times as thick changed the energy by 1.3% on average (at most 6.5%), and the excess volume by 0.03 Å (10% of its mean). Relaxing 13 again, with no symmetry and the program's own tolerances and test for saddles, left 12 within 0.5%, while one grain of the other transformed. On six, VASP's r²SCAN was within 3% of our DFT code's in the work of separation, and in the energy within 4%, or 0.003 J/m² for a twin of 0.02.", "doubts": ["Its work of separation is an upper bound, as a larger repeat or a further search may find a weaker cut."], "geometry": {"relation": "The upper grain is the lower one turned by 180° about the boundary's normal.", "disorientation_deg": 26.5, "lower_grain's_directions": {"x": "[1-10]", "y": "[11-6]"}, "r²SCAN_lattice_constants_A": [4.525, 4.525, 4.525], "in_series": ["symmetric tilt about [1-10], at 153.5° (the tilt angle, which is 0° on (001))"]}, "boundary_energy_J_m2": {"r²SCAN": 1.895, "PBEsol": 2.214, "RPBE": 1.679}, "work_of_separation_J_m2": {"r²SCAN": 3.03, "PBEsol": 3.26, "RPBE": 2.32}, "agreement": "The methods agree on the sign of the boundary's energy, and span 28% of r²SCAN's value. The methods agree on the sign of the work of separation, and span 31% of r²SCAN's value.", "r²SCAN_plain_faces": {"about": "r²SCAN relaxed the perfect crystal's slab, 14 Å thick or more and in its smallest repeat, at the flat cut on this plane that the potential found weakest. Where the grains' planes differ, it's the mean of their two slabs. The work to those faces is the work of that cleaving less the boundary's energy.", "work_of_cleaving_the_perfect_crystal_J_m2": 5.06, "work_of_separation_to_those_faces_J_m2": 3.17}, "r²SCAN_form": {"about": "A bond joins unlike atoms within 2.83 Å, so any between like atoms go uncounted. An atom is disturbed if its nearest shells, of twelve or more atoms, lie, as a root mean square, over a tenth of the shortest bond from their places in either grain. A hole's radius is the distance from its middle to the nearest nucleus. Counts are for one boundary.", "excess_volume_A3_per_A2": 0.68, "repeat_in_coincidence_cells": 1, "repeat's_area_A2": 22.3, "the_boundary's_plane_is": "no mirror or glide plane", "disturbed_atoms_per_nm2": 49.3, "net_bonds_missing_per_nm2": 13.4, "bonds_cut_in_separation_per_nm2": 20.2, "shortest_distances_A": {"bicrystal": {"Hf–Hf": 2.92, "Hf–N": 2.08, "N–N": 3.01}, "bulk": {"Hf–Hf": 3.2, "Hf–N": 2.26, "N–N": 3.2}}, "roomiest_hole's_radius_A": {"bicrystal": 2.19, "bulk": 1.96}}, "r²SCAN_sites": {"about": "The 12 most disturbed of the boundary's unlike sites, and then the bulk's.", "columns": ["element", "height_over_the_boundary_A", "in_each_repeat", "bonds", "shortest_bond_A", "mean_bond_A", "voronoi_volume_A3", "bader_charge_e"], "rows": [["N", -0.58, 1, 5, 2.19, 2.21, 12.9, -1.87], ["Hf", -0.55, 1, 6, 2.3, 2.38, 14.0, 1.95], ["N", -1.65, 1, 4, 2.08, 2.17, 15.4, -1.78], ["Hf", 0.9, 1, 5, 2.18, 2.2, 13.0, 1.9], ["Hf", 1.87, 1, 4, 2.24, 2.27, 16.7, 1.24], ["N", 1.14, 1, 6, 2.18, 2.3, 12.1, -2.03], ["Hf", -2.0, 1, 6, 2.19, 2.23, 11.0, 2.2], ["N", 2.41, 1, 6, 2.21, 2.25, 11.4, -2.01], ["Hf", -2.9, 1, 6, 2.08, 2.22, 10.9, 2.22], ["N", 3.41, 1, 6, 2.23, 2.24, 11.2, -2.02], ["N", -2.38, 1, 6, 2.18, 2.35, 12.6, -1.94], ["Hf", 2.8, 1, 6, 2.24, 2.3, 12.1, 1.92], ["Hf", "bulk", null, 6, 2.26, 2.26, 11.6, 2.02], ["N", "bulk", null, 6, 2.26, 2.26, 11.6, -2.02]]}, "r²SCAN_other_forms": [{"repeat_in_coincidence_cells": 2, "boundary_energy_J_m2": 1.972, "excess_volume_A3_per_A2": 0.76}, {"repeat_in_coincidence_cells": 2, "boundary_energy_J_m2": 1.973, "excess_volume_A3_per_A2": 0.59}], "r²SCAN_structure": {"about": "The relaxed bicrystal, in Cartesian Å. One boundary lies at z = 13.13, and the other at about 0.", "cell": [[3.2, 0.0, 0.0], [1.6, 6.974, 0.0], [0.0, 0.0, 26.268]], "atoms": ["Hf 4.00 4.43 0.90", "N 0.80 2.27 1.14", "Hf 0.80 0.13 1.87", "N 2.40 4.83 2.41", "Hf 2.40 2.58 2.80", "N 2.40 0.42 3.41", "Hf 4.00 5.22 3.89", "N 0.80 3.01 4.43", "Hf 0.80 0.82 4.93", "N 2.40 5.58 5.47", "Hf 2.40 3.38 6.02", "N 2.40 1.15 6.49", "Hf 4.00 5.91 7.02", "N 4.00 3.75 7.56", "Hf 0.80 1.57 8.06", "N 2.40 6.33 8.57", "Hf 2.40 4.13 9.10", "N 2.40 1.89 9.60", "Hf 4.00 6.64 10.23", "N 4.00 4.52 10.75", "Hf 0.80 2.26 11.13", "N 0.80 0.09 11.49", "N 2.40 2.72 12.56", "Hf 2.40 5.03 12.58", "Hf 0.80 2.54 14.04", "N 4.00 4.70 14.28", "Hf 4.00 6.84 15.00", "N 2.40 2.15 15.54", "Hf 2.40 4.40 15.93", "N 2.40 6.55 16.55", "Hf 0.80 1.75 17.02", "N 4.00 3.96 17.56", "Hf 4.00 6.16 18.06", "N 2.40 1.39 18.60", "Hf 2.40 3.59 19.15", "N 2.40 5.82 19.63", "Hf 0.80 1.06 20.16", "N 0.80 3.23 20.69", "Hf 4.00 5.41 21.19", "N 2.40 0.65 21.70", "Hf 2.40 2.84 22.24", "N 2.40 5.08 22.74", "Hf 0.80 0.33 23.37", "N 0.80 2.45 23.89", "Hf 4.00 4.71 24.27", "N 4.00 6.89 24.62", "N 2.40 4.26 25.69", "Hf 2.40 1.94 25.72"]}, "notes_on_the_results": {"doubts": ["In r²SCAN, PBEsol and RPBE the cleaved cell is spin-polarised."]}, "run_times": ["search for the boundary's low forms, on the learned potential NEP89 (in LAMMPS) and the learned potential PET-MAD, 2 runs: 310 to 498 s each on 16 vCPUs (AMD EPYC).", "r²SCAN relaxation of the bulk, in our DFT code (2 atoms): 20 s on 16 vCPUs (AMD EPYC).", "r²SCAN relaxation of one form of the boundary, with single points of it and of the perfect crystal, in our DFT code, 6 runs (48 to 104 atoms): 223 to 1,186 s each on 16 vCPUs (AMD EPYC, AMD EPYC 9R45, Intel Xeon).", "r²SCAN single points of the bicrystal and the perfect crystal, in our DFT code, 3 runs (48 to 96 atoms): 735 to 1,965 s each on 16 vCPUs (AMD EPYC, Intel Xeon).", "search for the weakest cut, on the learned potential PET-MAD, 2 runs (48 to 96 atoms): 49 to 92 s each on 16 vCPUs (AMD EPYC).", "r²SCAN relaxation and single point of the cleaved cell, in our DFT code, 3 runs (28 to 48 atoms): 2,265 to 2,974 s each on 16 vCPUs (AMD EPYC, Intel Xeon).", "search for the weakest cut, by annealing on broken bonds and then on the learned potential PET-MAD, 2 runs (48 to 96 atoms): 101 to 283 s each on 16 vCPUs (AMD EPYC).", "r²SCAN relaxation and single point of the cleaved cell, in our DFT code, 2 runs (96 atoms): 281 to 294 s each on one H100.", "r²SCAN single point of the bicrystal, on the k-points of its wider cleaved cell, in our DFT code (48 atoms): 34 s on one H100.", "PBEsol relaxation of the bulk, in our DFT code (2 atoms): 17 s on 16 vCPUs (AMD EPYC).", "PBEsol single points of the bicrystal and the perfect crystal, in our DFT code (48 atoms): 789 s on 16 vCPUs (Intel Xeon).", "PBEsol single point of the cleaved cell, in our DFT code (96 atoms): 77 s on one H100.", "PBEsol single point of the bicrystal, on the k-points of its wider cleaved cell, in our DFT code (48 atoms): 18 s on one H100.", "RPBE relaxation of the bulk, in our DFT code (2 atoms): 18 s on 16 vCPUs (AMD EPYC).", "RPBE single points of the bicrystal and the perfect crystal, in our DFT code (48 atoms): 299 s on 16 vCPUs (AMD EPYC).", "RPBE single point of the cleaved cell, in our DFT code (96 atoms): 86 s on one H100.", "RPBE single point of the bicrystal, on the k-points of its wider cleaved cell, in our DFT code (48 atoms): 26 s on one H100.", "search for the perfect crystal's weakest flat cut, on the learned potential PET-MAD (28 atoms): 19 s on 8 vCPUs (AMD EPYC)."]}